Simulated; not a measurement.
{"formula": "Fr2CaBr2Cl2", "space_group": "I4/mmm", "property": "effective masses", "method": {"name": "r²SCAN+rVV10 without spin–orbit coupling or phonons, as the bare bands' conductivity masses, averaged over each edge's carriers at 300 K", "program": "The DFT code and BoltzTraP2 26.3.1"}, "notes": ["A carrier's mass is the harmonic mean over directions.", "The distance to the next band is the least at one k-point, among the states within 0.1 eV of the edge.", "Spin–orbit coupling on its heavy atoms can change the masses markedly.", "Coordinates of k are in the reciprocal axes of the conventional cell.", "The remaining notes are on the crystal's structure and ground state.", "Nearly all the compounds of Fr from which the hull is built are copies of like elements' compounds, so a missing competing phase is likelier than usual.", "The gap of a halide in r²SCAN+rVV10 is typically 25 to 35% too narrow, by our tests.", "With spin–orbit coupling a gap in r²SCAN+rVV10 is usually too narrow, so it needn't be nearer the real one than the gap without."], "caution": "Some of these results are doubtful; see the notes after them.", "structure": {"cell": {"a": 5.394, "c": 18.174}, "sites": [["Fr", "4e", 0, 0, 0.36], ["Ca", "2a", 0, 0, 0], ["Br", "4e", 0, 0, 0.1587], ["Cl", "4c", 0, 0.5, 0]], "relaxed_in": "r²SCAN+rVV10", "starting_structure": "a guess, made by putting other elements into another crystal's structure, with its cell estimated from like compounds, by learned potentials and a fit to DFT's volumes"}, "values": {"electron_mass_mₑ": 0.36, "electron_masses_by_direction_mₑ": {"in the ab plane": 0.35, "along c": 0.37}, "electron_density_of_states_mass_mₑ": 0.35, "effective_density_of_conduction_states_at_300_K_per_cm3": 5.2e+18, "conduction_bottom_at": "Γ", "distance_to_the_next_conduction_band_eV": 0.48, "hole_mass_mₑ": 3.1, "hole_masses_by_direction_mₑ": {"in the ab plane": 2.6, "along c": 5.3}, "hole_density_of_states_mass_mₑ": 6.0, "effective_density_of_valence_states_at_300_K_per_cm3": 3.7e+20, "valence_top_at": "zone-boundary point k = (0.5, 0.5, 0)", "distance_to_the_next_valence_band_eV": 0.0}, "ground_state": {"method": "r²SCAN+rVV10", "program": "dft", "energy_above_hull_meV_per_atom": 0, "magnetic_order": "none"}, "notes_on_the_results": {"on_the_method": {"known_error": "We have no test on bands as narrow as its holes', whose masses depend strongly on the functional, and whose real carriers often hop as small polarons, while in our tests the electrons' masses of 12 semiconductors were 8% off HSE06's."}}, "run_times": {"this_property": ["r²SCAN+rVV10 single point with band energies, 2 runs (7 atoms, 36 k-points): 29 s (bands at 19 k-points) and 39 s (bands at 30 k-points) on 4 vCPUs (Intel Xeon).", "r²SCAN+rVV10 single point with band energies, 4 runs (7 atoms, 36 k-points): from 8 s (bands at 249 k-points) to 31 s (bands at 320 k-points) on 16 vCPUs, summing to 84 s.", "BoltzTraP2, band interpolation and Boltzmann transport (7 atoms, 6 bands, 437 irreducible k-points): 12 s on 4 vCPUs (Intel Xeon).", "Together these used 28 vCPU-minutes."]}}